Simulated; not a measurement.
{"reaction": "IrF6 + SiH2 → Ir(SiH2F)F5", "what": "Insertion in the gas: SiH2 inserts into the Ir–F bond.", "about": "One reaction of two uncharged molecules in the gas. The first is a precursor for atomic layer or chemical vapour deposition, a fragment of one or the product of its earlier exchanges, and the other a co-reactant, etchant, by-product or radical that it may meet. Such reactions run where doses overlap, and are only analogues of those on a surface. The reaction was listed by rule, so the same pair may react faster in another way, and its molecules may never have been made. Each is taken as a monomer, though some, such as BH3 and many of Al's, dimerise. Formulas show which atoms are joined, and no multiple bonds.", "method": {"program": "PySCF 2.15.1, in Gaussian basis sets with density fitting. Elements beyond Kr have scalar-relativistic core potentials, and lighter ones no relativity.", "search": "The learned potential OrbMol-v2 searched each molecule's shapes, conformers and spins. It sought the path from random guesses with the bonds half made, and by drawing the free molecules together, and followed each saddle down on both sides. Isomers of one complex are taken to interconvert freely.", "structures": "The lowest few forms of each molecule and the lowest path's saddles were relaxed in ωB97X-D3(BJ), in def2-TZVP with def2-SVP on C and H. So were that path's intermediates, and the reactants' complex and the deepest one where the potential binds them by over 34 kJ/mol, in one whole spin. That functional also gave the harmonic vibrations (by finite differences), the dipoles, the Mayer bond orders and the Hirshfeld charges, whose free atoms are spherical, spin-restricted Hartree–Fock ones."}, "no_result": "No minimum was found in which Ir(SiH2F)F5 stays as it's written. In ωB97X-D3(BJ) the lowest of its 6 starts relaxed to a form in which a new F–Si bond has formed and a ligand has left the Ir. So no path was sought.", "run_times": ["search over shapes, conformers and spins, with the learned potential OrbMol-v2, 3 runs (3 to 10 atoms): 13 to 71 s each on 4 vCPUs (AMD EPYC, Intel Xeon).", "ωB97X-D3(BJ) relaxations and vibrations, and single points in four functionals, in PySCF (7 atoms): 3,245 s on 16 vCPUs (AMD EPYC).", "ωB97X-D3(BJ) relaxations and vibrations, and single points in four functionals, in PySCF (3 atoms): 13 s on 4 vCPUs (AMD EPYC).", "ωB97X-D3(BJ) relaxations and vibrations, and single points in four functionals, in PySCF (10 atoms): 9,700 s on 8 vCPUs (AMD EPYC)."]}